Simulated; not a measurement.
{"material": "amorphous Mg₅₆Si₄₄ oxynitride with 39% N", "family": "silicate, aluminate and oxynitride glasses", "design": {"Al": 0, "Mg": 56, "Sr": 0, "La": 0, "Y": 0, "Sc": 0, "Ta": 0, "Ti": 0, "nitrogen": 39}, "nominal_atomic_percent": {"Mg": 25.4, "Si": 19.95, "O": 33.34, "N": 21.31}, "method": "One small cell of this glass, which a learned potential quenched from the melt. r²SCAN in the DFT code relaxed the atoms without spin, in a cell whose volume the potential had set, and HSE06 was run on the result. A gap lies between a cell's highest filled and lowest empty levels at Γ, so tail and defect states count. The formation energy is from the elements' crystals and O₂ and N₂ molecules, with no correction. The quench is many orders of magnitude faster than any real melt's, and the glass has no hydrogen or pores, so a deposited film may be denser or lighter. This composition may crystallise, unmix or lose nitrogen when it is really melted.", "check_against_measurements": "None of these values has been checked against measurements.", "atoms_in_the_cell": {"Mg": 21, "N": 18, "O": 28, "Si": 17}, "shows_crystalline_order": false, "formation_energy_ev_per_atom": -2.148, "r2scan_gap_ev": 3.096, "hse06_gap_ev": 3.949, "relaxation": {"converged": true, "steps": 7, "energy_change_ev": -0.131, "largest_force_left_ev_per_angstrom": 0.063}, "structure_from_the_learned_potential": {"cubic_cell_side_angstrom": 9.966, "positions_angstrom": {"Mg": [[6.715, 5.672, 9.118], [5.713, 3.227, 1.358], [5.714, 8.587, 8.531], [4.583, 3.28, 5.655], [2.303, 3.944, 0.398], [4.613, 1.037, 7.894], [2.173, 8.99, 7.89], [6.373, 7.9, 3.293], [7.79, 3.287, 4.064], [3.181, 0.808, 0.42], [1.662, 7.512, 0.345], [9.866, 0.571, 9.588], [8.646, 0.287, 3.09], [9.51, 6.985, 7.817], [0.513, 2.821, 5.045], [4.278, 8.382, 5.488], [9.149, 7.248, 3.891], [7.275, 2.022, 6.939], [6.563, 0.656, 0.706], [2.655, 0.645, 5.343], [2.997, 6.949, 2.792]], "N": [[3.841, 1.788, 4.213], [5.785, 9.523, 4.402], [5.404, 2.821, 7.424], [9.205, 2.113, 3.346], [5.327, 6.978, 7.251], [6.627, 4.619, 2.732], [7.819, 5.712, 7.365], [7.31, 7.532, 5.248], [0.507, 8.318, 6.471], [0.196, 2.662, 0.633], [1.871, 5.701, 1.535], [1.045, 6.349, 4.18], [1.543, 3.491, 3.164], [0.497, 5.161, 7.434], [2.708, 6.557, 6.289], [3.349, 4.876, 8.056], [2.458, 8.735, 4.39], [7.913, 7.138, 2.119]], "O": [[0.837, 1.025, 5.784], [8.433, 9.939, 5.286], [5.973, 5.156, 5.306], [3.584, 9.748, 6.812], [3.374, 2.481, 9.147], [3.671, 2.887, 1.653], [5.324, 4.398, 9.725], [8.603, 3.308, 8.372], [9.293, 4.988, 2.862], [9.106, 0.455, 7.766], [6.471, 9.777, 7.052], [4.857, 6.735, 3.398], [9.629, 7.604, 9.765], [6.996, 7.615, 9.639], [3.12, 7.502, 8.842], [5.017, 0.137, 9.613], [7.355, 2.386, 0.441], [8.198, 4.847, 0.48], [8.275, 9.622, 0.967], [2.493, 8.57, 1.786], [2.253, 3.62, 5.895], [0.054, 8.882, 3.118], [1.676, 9.85, 9.49], [4.076, 4.338, 3.827], [1.592, 0.939, 2.424], [6.378, 2.191, 4.902], [8.737, 3.493, 5.871], [5.931, 1.366, 2.408]], "Si": [[2.051, 4.903, 6.851], [1.601, 7.491, 5.321], [5.43, 5.245, 3.746], [1.016, 5.199, 2.904], [7.955, 5.433, 2.025], [6.648, 6.347, 6.307], [9.746, 9.907, 6.377], [5.45, 1.192, 3.956], [3.229, 3.027, 3.203], [1.618, 9.299, 2.95], [8.265, 7.985, 0.643], [3.739, 6.519, 7.697], [8.651, 3.251, 0.058], [6.97, 9.194, 5.61], [4.453, 3.609, 8.556], [8.963, 4.441, 7.197], [0.501, 2.298, 2.318]]}}, "structure_relaxed_by_dft": {"cubic_cell_side_angstrom": 9.966, "positions_angstrom": {"Mg": [[6.727, 5.685, 9.13], [5.707, 3.24, 1.343], [5.718, 8.625, 8.519], [4.493, 3.294, 5.669], [2.252, 3.909, 0.379], [4.512, 1.082, 7.96], [2.175, 9.001, 7.9], [6.36, 7.882, 3.282], [7.803, 3.282, 4.063], [3.168, 0.848, 0.478], [1.664, 7.459, 0.35], [9.946, 0.668, 9.529], [8.626, 0.267, 3.094], [9.519, 6.996, 7.814], [0.528, 2.809, 5.057], [4.285, 8.377, 5.51], [9.175, 7.255, 3.908], [7.183, 2.045, 6.843], [6.574, 0.669, 0.703], [2.673, 0.62, 5.362], [2.953, 6.927, 2.834]], "N": [[3.839, 1.77, 4.208], [5.826, 9.531, 4.371], [5.362, 2.819, 7.413], [9.201, 2.087, 3.35], [5.317, 7.011, 7.251], [6.629, 4.614, 2.747], [7.803, 5.7, 7.37], [7.308, 7.512, 5.245], [0.529, 8.318, 6.465], [0.215, 2.659, 0.642], [1.844, 5.667, 1.51], [1.076, 6.359, 4.147], [1.541, 3.463, 3.188], [0.494, 5.164, 7.406], [2.718, 6.553, 6.271], [3.343, 4.893, 8.051], [2.478, 8.728, 4.391], [7.927, 7.132, 2.121]], "O": [[0.852, 1.009, 5.757], [8.454, 9.92, 5.256], [5.936, 5.151, 5.322], [3.609, 9.738, 6.833], [3.373, 2.509, 9.156], [3.665, 2.861, 1.644], [5.344, 4.406, 9.713], [8.629, 3.318, 8.398], [9.277, 4.964, 2.923], [9.149, 0.44, 7.751], [6.508, 9.781, 7.031], [4.848, 6.723, 3.407], [9.634, 7.628, 9.766], [6.994, 7.626, 9.634], [3.092, 7.508, 8.83], [5.015, 0.151, 9.632], [7.369, 2.4, 0.452], [8.211, 4.857, 0.505], [8.24, 9.608, 1.021], [2.478, 8.535, 1.795], [2.276, 3.622, 5.903], [0.064, 8.894, 3.141], [1.72, 9.908, 9.481], [4.089, 4.311, 3.817], [1.594, 0.918, 2.373], [6.374, 2.197, 4.886], [8.727, 3.476, 5.883], [5.913, 1.394, 2.388]], "Si": [[2.058, 4.922, 6.832], [1.612, 7.49, 5.318], [5.421, 5.239, 3.754], [1.02, 5.175, 2.897], [7.963, 5.428, 2.051], [6.627, 6.339, 6.318], [9.764, 9.899, 6.352], [5.456, 1.205, 3.935], [3.225, 3.003, 3.192], [1.628, 9.29, 2.952], [8.267, 7.991, 0.637], [3.732, 6.531, 7.695], [8.668, 3.262, 0.077], [6.998, 9.187, 5.599], [4.443, 3.636, 8.555], [8.962, 4.437, 7.201], [0.5, 2.277, 2.331]]}}, "run_times": ["a learned potential's quench at 7 K/ps in LAMMPS, 4 melts to a run, 4 runs (397 to 401 atoms): 5,883 to 5,968 s each on 4 vCPUs (AMD EPYC).", "a learned potential's quench of 6 small cells in LAMMPS (84 atoms): 330 s on 4 vCPUs (AMD EPYC).", "r²SCAN relaxation, 6 runs (77 to 84 atoms): 32 to 41 s each on 16 vCPUs (AMD EPYC).", "r²SCAN single point, 6 runs (77 to 84 atoms): 8 to 10 s each on 16 vCPUs (AMD EPYC, Intel Xeon).", "HSE06 single point, 6 runs (77 to 84 atoms): 13 to 23 s each on 16 vCPUs (AMD EPYC, Intel Xeon)."]}